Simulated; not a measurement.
{"reaction": "SiBr2(NH2)2 + NH3 → SiBr(NH2)3 + HBr", "what": "Protolysis in the gas: the NH2 of NH3 takes the place of Br on Si, and that leaves with its H.", "about": "One reaction of two uncharged molecules in the gas. The first is a precursor for atomic layer or chemical vapour deposition, a fragment of one or the product of its earlier exchanges, and the other a co-reactant, etchant, by-product or radical that it may meet. Such reactions run where doses overlap, and are only analogues of those on a surface. The reaction was listed by rule, so the same pair may react faster in another way, and its molecules may never have been made. Each is taken as a monomer, though some, such as BH3 and many of Al's, dimerise. Formulas show which atoms are joined, and no multiple bonds.", "method": {"program": "PySCF 2.15.1, in Gaussian basis sets with density fitting. Elements beyond Kr have scalar-relativistic core potentials, and lighter ones no relativity.", "search": "The learned potential OrbMol-v2 searched each molecule's shapes, conformers and spins. It sought the path from random guesses with the bonds half made, and by drawing the free molecules together, and followed each saddle down on both sides. Isomers of one complex are taken to interconvert freely.", "structures": "The lowest few forms of each molecule and the lowest path's saddles were relaxed in ωB97X-D3(BJ), in def2-TZVP with def2-SVP on C and H. So were that path's intermediates, and the reactants' complex and the deepest one where the potential binds them by over 34 kJ/mol, in one whole spin. That functional also gave the harmonic vibrations (by finite differences), the dipoles, the Mayer bond orders and the Hirshfeld charges, whose free atoms are spherical, spin-restricted Hartree–Fock ones.", "energies": "Single points on those structures in def2-TZVPD, with no counterpoise correction. ωB97M-V is the main method, and each molecule has the spin that is lowest in it. Open shells are unrestricted, and so is a singlet saddle, pair's complex or molecule with a partly filled d shell, where ωB97X-D3(BJ) finds that lower. Those states were tested for stability only in that functional, from which the others start. The d⁰ molecules of Cr, Ru and Os were tested too, unless a doubt says otherwise, but are taken as open shells only where all four functionals prefer that by 8 kJ/mol or more, since exact exchange favours it. Other singlet molecules are restricted and untested. r²SCAN has no exact exchange, and usually puts barriers too low. Spin–orbit coupling is left out, but for the levels of free O, OH and halogen atoms, which are from separate first-order PBE0 runs in our DFT code.", "CCSD(T)": "On restricted Hartree–Fock orbitals with a frozen core, in def2-TZVPP, plus MP2's change on going to def2-QZVPP. It isn't extrapolated to a complete basis. Transition metals' outer s and p shells, and the d shells of Ga to Br and In to I, are correlated in these valence bases with no counterpoise correction, which overbinds their saddles and complexes (by up to 26 kJ/mol, or 39%, in a few tests in MP2).", "thermal_terms": "Ideal gases at 1 bar, of rigid rotors with unscaled harmonic vibrations, each in one conformer. The entropy of modes under about 100 cm⁻¹ is damped by Grimme's formula. All the methods share these terms.", "rates": "Transition-state theory from the free reactants over each saddle, with Eckart's tunnelling. That is in series with their meeting, as hard spheres 5 Å across, and with the products' parting, by detailed balance with such a meeting (or for a single product, with its falling apart at kT/h). They're forward rates, in the limit of high pressure, with any complex in a steady state. An error of 10 kJ/mol changes one eightfold at 300 °C. The shared entropies' error can be tenfold too, and isn't in the spread."}, "known_errors": ["Against measurements on small molecules, ωB97M-V missed three of our five marks. Its reaction enthalpies are off by 7 kJ/mol on average (8%) in 27 cases with no transition metal, which passed, and by 20 (24%) in 14 with one, which missed. Its 16 rates of abstraction are off threefold on average, which passed. Its 12 other rates are off twentyfold, and their changes between like cases by 106%, which missed. The worst are its only two of transition metals: Ti(NMe2)4 with NH3 is ten million times too slow, for no known reason, and Fe(CO)4 with H2, which changes spin, 20,000 times too fast. Its 20 activation energies are off by 7 kJ/mol (42%), which missed. In that order CCSD(T), which lacks that Ti case, is off by 6%, 16%, elevenfold, eightfold and 21%. Four more cases have no calculated rate. Nearly all the rates are of silanes and germanes, and none is of Mo, W, Ru, Rh or Ir, nor of an exchange between centres, a silylation, an addition to an oxo or a transfer of O.", "In 47 random cases with a rate, most of them small, a separate search from other random starts gave one over ten times higher in 1 (2%), by 300,000 times, and over ten times lower in 2.", "DFT refines only the potential's lowest saddle for a stage, unless that fails. "], "molecules": {"SiBr2(NH2)2": {"spin": "singlet", "reacting_bonds": ["Si–Br 2.22 Å, order 1.13"], "charges_e": ["Si +0.38"], "dipole_D": 2.49, "symmetry_number": 2}, "NH3": {"spin": "singlet", "reacting_bonds": ["H–N 1.01 Å, order 1.00"], "dipole_D": 1.7, "symmetry_number": 3}, "SiBr(NH2)3": {"spin": "singlet", "reacting_bonds": ["Si–N 1.70 Å, order 1.28"], "charges_e": ["Si +0.43"], "dipole_D": 2.72, "symmetry_number": 1}, "HBr": {"spin": "singlet", "reacting_bonds": ["H–Br 1.42 Å, order 0.99"], "dipole_D": 0.95, "symmetry_number": 1}}, "reaction_enthalpy_at_298_K_kJ_mol": {"ωB97M-V": 23.9, "PW6B95-D3(BJ)": 28.0, "PBE0-D3(BJ)": 30.0, "r²SCAN-D4": 27.1, "CCSD(T)": 24.0, "range": "6.1 kJ/mol, 23% of their mean size", "signs": "agree"}, "of_which_zero_point_kJ_mol": -8.1, "reaction_entropy_at_298_K_J_mol_K": -2.4, "ωB97M-V_reaction_free_energy_at_1_bar_kJ_mol": {"100 °C": 24.6, "200 °C": 24.5, "300 °C": 24.2, "400 °C": 23.7}, "paths": [{"whole_spin": "singlet", "tries": 276, "path": "The lowest found. A lower one may exist.", "stages": [{"saddle_between": "the reactants' complex and the products' complex, by descents in DFT", "imaginary_mode_cm-1": "151i", "enthalpy_over_the_free_reactants_at_298_K_kJ_mol": {"ωB97M-V": -3.3, "PW6B95-D3(BJ)": -1.0, "PBE0-D3(BJ)": -12.0, "r²SCAN-D4": -16.4, "CCSD(T)": -2.1, "range": "15.4 kJ/mol, of values near zero", "signs": "too near zero to tell"}, "of_which_zero_point_kJ_mol": -3.3, "entropy_at_298_K_J_mol_K": -157.8, "parting": ["Si–Br 3.65 Å, order 0.06", "H–N 1.52 Å, order 0.22"], "forming": ["Si–N 1.75 Å, order 1.06", "H–Br 1.56 Å, order 0.75"], "charge_on_the_first_reactants_atoms_e": -0.14, "structure_Å": "N 0.00 0.00 0.00; H -0.59 0.33 -0.75; H 0.34 -0.94 -0.15; Si -0.26 0.58 1.57; N -1.74 0.44 2.40; H -2.58 0.83 1.98; H -1.93 -0.36 2.98; Br 1.23 -0.44 2.85; Br -2.44 2.73 -0.41; N -0.02 2.31 1.43; H -0.14 2.84 2.28; H 0.82 2.60 0.95; H -1.19 2.64 0.52"}], "lowest_complexes_found": [{"what": "the reactants' complex", "enthalpy_over_the_free_reactants_at_298_K_kJ_mol": {"ωB97M-V": -25.2, "PW6B95-D3(BJ)": -23.6, "PBE0-D3(BJ)": -27.3, "r²SCAN-D4": -23.4, "range": "3.9 kJ/mol, 16% of their mean size", "signs": "agree"}, "entropy_at_298_K_J_mol_K": -162.1, "parting": ["Si–Br 2.41 Å, order 0.84", "H–N 1.02 Å, order 0.93"], "forming": ["Si–N 1.91 Å, order 0.76", "H–Br 2.58 Å, order 0.04"], "charge_on_the_first_reactants_atoms_e": -0.37}]}], "rates": {"°C": [100, 200, 300, 400], "log10_rate_constant_cm3_per_molecule_and_s": {"ωB97M-V": [-14.3, -14.2, -14.2, -14.1], "PW6B95-D3(BJ)": [-14.6, -14.5, -14.4, -14.3], "PBE0-D3(BJ)": [-13.9, -13.4, -13.4, -13.5], "r²SCAN-D4": [-13.5, -13.0, -13.0, -13.1], "CCSD(T)": [-14.4, -14.4, -14.3, -14.2], "range": [1.1, 1.5, 1.4, 1.2]}, "ωB97M-V_log10_chance_per_collision": [-5.0, -5.0, -5.0, -5.0], "ωB97M-V_limited_at_300_°C_by": "a saddle", "ωB97M-V_tunnelling_factor_at_the_highest_saddle": [1.0, 1.0, 1.0, 1.0]}, "doubts": ["Some of these results are doubtful; see the notes after them."], "notes_on_the_results": {"doubts": ["DFT didn't confirm the potential's lowest saddle for a stage of the singlet path, so the one given is from its next, which was up to 39 kJ/mol higher."]}, "run_times": ["search over shapes, conformers and spins, with the learned potential OrbMol-v2, 4 runs (2 to 11 atoms): 12 to 40 s each on 4 vCPUs (AMD EPYC, Intel Xeon).", "ωB97X-D3(BJ) relaxations and vibrations, and single points in four functionals, in PySCF, 2 runs (9 to 11 atoms): 267 to 269 s each on 8 vCPUs (AMD EPYC, Intel Xeon).", "ωB97X-D3(BJ) relaxations and vibrations, and single points in four functionals, in PySCF, 2 runs (2 to 4 atoms): 10 to 16 s each on 4 vCPUs (AMD EPYC).", "search for a reaction's path, with the learned potential OrbMol-v2, 2 runs (13 atoms): 380 to 668 s each on 16 vCPUs (AMD EPYC).", "ωB97X-D3(BJ) saddle search and vibrations, and single points in four functionals, in PySCF (13 atoms): 3,772 s on 8 vCPUs (AMD EPYC).", "ωB97X-D3(BJ) relaxation of a complex, its vibrations, and single points in four functionals, in PySCF (13 atoms): 1,118 s on 8 vCPUs (Intel Xeon).", "CCSD(T) in a triple-zeta basis, and MP2 in that and a quadruple-zeta one, in PySCF, 3 runs (9 to 13 atoms): 594 to 1,234 s each on 16 vCPUs (AMD EPYC, Intel Xeon).", "CCSD(T) in a triple-zeta basis, and MP2 in that and a quadruple-zeta one, in PySCF, 2 runs (2 to 4 atoms): 6 to 8 s each on 4 vCPUs (AMD EPYC)."]}